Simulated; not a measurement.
{"formula": "Zn3Ta14S24", "space_group": "P1", "property": "plasma frequency and Fermi velocity", "method": {"name": "r²SCAN", "program": "The DFT code and BoltzTraP2 26.3.1", "known_error": "In our tests on 28 metals, its plasma frequencies missed the measured ones by 13% in the median and were mostly too high, most of all in the magnets Fe and FeSn, at 1.7 and 2.6 times the measured."}, "notes": ["BoltzTraP2 interpolated the bands from 422 irreducible k-points. The sums over the Fermi surface are at 300 K, without spin–orbit coupling. The plasma frequency is Drude's, unscreened. All electrons are taken to have one mean free path λ, which isn't calculated. Correlations that make electrons heavier are left out."], "caution": "Some of these results are doubtful; see the notes after them.", "values": {"plasma_frequency_eV": 0.47, "rms_fermi_velocity_1e5_m_per_s": 1.9, "resistivity_times_mean_free_path_1e-16_ohm_m2": 494, "lowest_plasma_frequency_eV": 0.41, "highest_plasma_frequency_eV": 0.5, "resistivity_times_mean_free_path_along_best_axis_1e-16_ohm_m2": 432, "resistivity_times_mean_free_path_along_worst_axis_1e-16_ohm_m2": 672}, "structure": {"cell": {"a": 6.67, "b": 8.801, "c": 13.108, "alpha": 92.09, "beta": 97.8, "gamma": 101.48}, "sites": [["Zn", "1a", 0, 0, 0], ["Zn", "1a", 0.1808, 0.6464, 0.0014], ["Zn", "1a", 0.5901, 0.4174, 0.933], ["Ta", "1a", 0.0283, 0.3955, 0.715], ["Ta", "1a", 0.0736, 0.0046, 0.2247], ["Ta", "1a", 0.2016, 0.064, 0.7119], ["Ta", "1a", 0.2342, 0.6767, 0.2298], ["Ta", "1a", 0.3631, 0.7298, 0.7074], ["Ta", "1a", 0.396, 0.34, 0.2249], ["Ta", "1a", 0.52, 0.4019, 0.7114], ["Ta", "1a", 0.5627, 0.0075, 0.2218], ["Ta", "1a", 0.6564, 0.0593, 0.4698], ["Ta", "1a", 0.6913, 0.0632, 0.7145], ["Ta", "1a", 0.7365, 0.678, 0.2277], ["Ta", "1a", 0.8528, 0.724, 0.7087], ["Ta", "1a", 0.8974, 0.3422, 0.2227], ["Ta", "1a", 0.9387, 0.3454, 0.4691], ["S", "1a", 0.0419, 0.6004, 0.5884], ["S", "1a", 0.0492, 0.799, 0.347], ["S", "1a", 0.1189, 0.6334, 0.8292], ["S", "1a", 0.1406, 0.4363, 0.1037], ["S", "1a", 0.2078, 0.4617, 0.3486], ["S", "1a", 0.212, 0.2709, 0.591], ["S", "1a", 0.2761, 0.2923, 0.8367], ["S", "1a", 0.317, 0.1119, 0.1], ["S", "1a", 0.3813, 0.1334, 0.346], ["S", "1a", 0.3858, 0.9435, 0.5867], ["S", "1a", 0.4508, 0.9606, 0.8321], ["S", "1a", 0.483, 0.7747, 0.1037], ["S", "1a", 0.5435, 0.6053, 0.5878], ["S", "1a", 0.5509, 0.8034, 0.349], ["S", "1a", 0.6172, 0.6398, 0.8346], ["S", "1a", 0.6407, 0.4435, 0.1063], ["S", "1a", 0.7053, 0.2799, 0.595], ["S", "1a", 0.7079, 0.4637, 0.3459], ["S", "1a", 0.7879, 0.2958, 0.8365], ["S", "1a", 0.8036, 0.1101, 0.1015], ["S", "1a", 0.885, 0.9415, 0.5921], ["S", "1a", 0.8869, 0.1257, 0.3419], ["S", "1a", 0.9517, 0.9611, 0.8288], ["S", "1a", 0.9703, 0.7687, 0.1005]], "relaxed_in": "r²SCAN", "starting_structure": "a guess, made by putting other elements into another crystal's structure, and relaxing or resizing it with learned potentials"}, "ground_state": {"method": "r²SCAN", "program": "dft", "energy_above_hull_meV_per_atom": 3, "magnetic_order": "none"}, "notes_on_the_results": {"notes": ["The plasma frequency is 0.50 eV at 16° from [1−11], 0.49 at 9° from [110] and 0.41 at 5° from [1−1−1], with a root mean square of 0.47. On their own k-mesh, these sums have 0.043 states per eV and atom at the Fermi level.", "The resistivity times λ is 432 × 10⁻¹⁶ Ω m² at 21° from the normal to the bc plane, 440 at 13° from [1−11] and 672 at 9° from [1−1−1], with a harmonic mean of 494.", "In this method it has few carriers, whose number rests on a slight overlap of the bands, so these figures are only rough.", "The remaining notes are on the crystal's structure and ground state.", "The ground state's bands, in r²SCAN, touch or overlap only slightly, and that functional can close a real gap."]}, "run_times": {"this_property": ["r²SCAN single point with band energies, 5 runs (41 atoms, 72 k-points): from 91 s (bands at 58 k-points) to 5.9 min (bands at 320 k-points) on 16 vCPUs (AMD EPYC), summing to 20 min.", "BoltzTraP2, band interpolation and Boltzmann transport, 3 runs (41 atoms, 4 bands): from 3 s (58 irreducible k-points) to 4 s (422 irreducible k-points) on 4 vCPUs (AMD EPYC), summing to 10 s.", "Together these used 5.3 vCPU-hours."]}}